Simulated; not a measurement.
{"property": "how strain changes a point defect's energies", "host": "α-quartz", "formula": "SiO2", "defect": "N on a site of O paired with an interstitial Cu", "symbol": "N_O–Cu_i", "method": "Plane-wave PAW DFT, in a supercell of 144 sites with one k-point away from Γ, Gaussian smearing of 0.01 eV and no symmetry, at 0 K and without vibrations, dispersion or spin–orbit coupling. Each charge starts from its own lowest site, structure and spin, which a search of many sites, rebonded shapes and random moves had found in r²SCAN and HSE06, without strain and with an older build. HSE06 relaxed the atoms to 0.005 eV/Å without strain, and to 0.01 at each strain of the series. DD-r²SCAN and r²SCAN each moved the atoms again, without strain. Each method has its own lattice and elastic constants, and its cutoff's middle is 510 eV in HSE06, 570 eV in DD-r²SCAN and 570 eV in r²SCAN. DD-r²SCAN is a dielectric-dependent global hybrid on r²SCAN, whose 41.7% of exact exchange is the inverse of r²SCAN's optical permittivity. G₀W₀ gives only the slope of the host's gap, on r²SCAN's orbitals and lattice and among 4×4×2 k-points, and warned that its gap or screening isn't converged. Each relaxed cell was searched for lower electronic states, with an open shell's net spin held. A strained one starts from the unstrained structure and magnetic order, so another form may come lower under strain. Dipoles come from the stress less the perfect supercell's, averaged over the defect's own symmetry. Charged formation energies have Kumagai and Oba's correction, with r²SCAN's static permittivity and its slope in the strain. Their dipoles take the band edge's own slope, in place of the program's estimated offset.", "known_error": "Against measurements, and as a share of their mean size, HSE06 missed the volumes of 12 dopants in Si, Ge, GaAs and diamond by 20% on average, the pressure shifts of 16 levels in Si, Ge, GaAs and InP by 19%, and the traceless dipoles of 6 defects in Si and diamond by 26%, with every clear sign right. Most of those levels' shifts are largely the band's own. No other host was checked, and so no oxide or nitride.", "definitions": "Strain and stress are positive in tension. The conventional cell's a lies along x and its b in the plane of x and y, and tensors are listed as xx, yy, zz, yz, xz and xy. The elastic dipole is minus the formation energy's slope in the strain, with the atoms' chemical potentials fixed. The relaxation volume is that energy's slope in the pressure, where 1 Å³ is 6.24 meV/GPa. It's the crystal's change of volume at a fixed number of sites. An atom's listed neighbours are only its nearest, and may leave out bonds that are over about a tenth longer. A charged defect's values depend on where its electrons go, and have the Fermi level tied to the valence band's top unless they name the conduction band. Where a strain splits either edge, dipoles and slopes take its mean, while the series takes the highest valence state and the lowest conduction one. Under biaxial strain the crystal is a film on the named plane with a free face, and under uniaxial stress a bar along the named direction with free sides, both by linear elasticity. Slopes are for the printed orientation under each equivalent plane or direction. The series takes at each sign the one that lowers the energy most, as if the defect could turn. Each charge is oriented and turned by itself, so the difference of two charges' printed slopes needn't be a level's. The values hold only for the printed form and its copies under the host's symmetry. Any form on an unlike site or along an unlike bond wasn't strained, though it can lie close in energy and have slopes of the other sign.", "notes": ["In this host relaxation volumes, and the slopes that follow from them, can depend on the supercell's size. In r²SCAN a larger supercell changed 5 of 14 tested states' relaxation volumes in this host by 12 to 26%.", "A charged state's volume from the pressure series' energies is rough in this host. A level that involves a strongly relaxed state can depend on the cell. ", "By the search it can also take the charge -2, at which it wasn't strained.", "All the methods share a supercell and k-point that needn't have the host's symmetry. Where an unpaired electron has nearly equal orbitals to choose from, that can pick one or turn the dipole.", "In r²SCAN the dipole of the charge +1 has other axes than in HSE06, so that state has turned or taken another distortion.", "In HSE06 the relaxation volume of the charge +2 is 3.3 Å³ by the energies at the two pressures, against 4.9 by the stress, so it's unsure or changes quickly with the volume."], "host_crystal": {"space_group": "P3_221", "a_b_c_Å": {"HSE06": [4.982, 4.982, 5.467], "DD-r²SCAN": [4.904, 4.904, 5.392], "r²SCAN": [4.919, 4.919, 5.416]}, "volume_per_atom_Å3": {"HSE06": 13.06, "DD-r²SCAN": 12.48, "r²SCAN": 12.61}, "bulk_modulus_GPa": {"HSE06": 32, "DD-r²SCAN": 36, "r²SCAN": 38}, "elastic_constants_in_HSE06_GPa": {"C11": 87, "C12": -3, "C13": 7, "C14": 20, "C24": -20, "C33": 94, "C44": 55, "C56": 20, "C66": 45}, "band_gap_eV": {"HSE06": 7.7, "DD-r²SCAN": 10.63, "r²SCAN": 6.61}, "gap_under_pressure_meV_per_GPa": {"HSE06": 105.0, "DD-r²SCAN": 129.0, "r²SCAN": 93.1, "G₀W₀": 77.2}, "dipole_to_add_per_unit_charge_for_the_conduction_band_in_HSE06_eV": [3.5, 3.5, 3.0, 0.0, 0.0, 0.0]}, "states": [{"charge": 2, "net_spin_μB": 2, "structure_in_HSE06": {"point_group_within_0.04_Å": "1", "in_words": "One N has 2 Si at 1.77 Å and 1 Cu at 1.85 Å, and lies on a site of O, which in the perfect crystal has 2 neighbours at a mean 1.61 Å. One Cu lies between the sites, with 1 N at 1.85 Å and 1 O at 1.91 Å. The host's other largest moves are O by 0.38 Å. The largest moments, in μB, are 0.81 on N and 0.78 on Cu.", "nearest_atoms_Å": ["N 0.80 -0.43 0.15", "Cu -0.82 0.44 -0.02", "Si 1.87 0.67 1.02", "Si 0.63 -1.75 -1.02", "O -2.47 1.37 -0.27", "O -2.18 -0.11 1.67"]}, "Bader_charges_and_volumes_in_HSE06": "N -1.48 e and 15.8 Å³; Cu +1.26 e and 11.0 Å³; the perfect host's O -1.68 e and 18.2 Å³; the perfect host's Si +3.35 e and 2.7 Å³", "elastic_dipole_eV": {"HSE06": [2.4, 0.5, -0.1, 1.8, 1.3, -1.4], "DD-r²SCAN": [2.4, 0.7, 0.0, 2.4, 1.7, -1.4], "r²SCAN": [2.5, 0.7, 0.6, 1.4, 1.3, -1.4]}, "relaxation_volume_Å3": {"HSE06": 4.9, "DD-r²SCAN": 5.0, "r²SCAN": 5.5}, "relaxation_volume_with_the_Fermi_level_at_the_conduction_band_Å3": {"HSE06": 38.6, "DD-r²SCAN": 46.3, "r²SCAN": 35.3}, "slopes_of_the_formation_energy": {"meV_per_%_of_biaxial_strain": {"(0 0 1)": {"HSE06": -29, "DD-r²SCAN": -31, "r²SCAN": -30}}, "meV_per_%_of_strain_under_uniaxial_stress": {"[1 0 0]": {"HSE06": -17, "DD-r²SCAN": -13, "r²SCAN": -18}, "[1 1 0]": {"HSE06": 5, "DD-r²SCAN": 7, "r²SCAN": 8}, "[0 1 0]": {"HSE06": -29, "DD-r²SCAN": -33, "r²SCAN": -28}}}}, {"charge": 1, "net_spin_μB": 1, "structure_in_HSE06": {"point_group_within_0.04_Å": "1", "in_words": "One Cu lies between the sites, with 1 N at 1.83 Å and 1 O at 1.94 Å. One N has 2 Si at 1.68 Å and 1 Cu at 1.83 Å, and lies on a site of O, which in the perfect crystal has 2 neighbours at a mean 1.61 Å. The largest moments, in μB, are 0.69 on Cu and 0.14 on N.", "nearest_atoms_Å": ["Cu -0.76 0.47 -0.20", "N 0.76 -0.47 0.20", "Si 0.59 -1.71 -0.91", "Si 1.77 0.63 0.98", "O -2.47 1.37 -0.17"]}, "Bader_charges_and_volumes_in_HSE06": "Cu +1.17 e and 11.6 Å³; N -2.06 e and 18.0 Å³", "elastic_dipole_eV": {"HSE06": [4.0, 2.7, 0.3, 0.0, 0.5, -0.3], "DD-r²SCAN": [5.0, 2.9, 0.7, 0.3, 1.2, -0.4], "r²SCAN": [3.5, 3.5, 2.6, 2.0, 1.2, -0.3]}, "relaxation_volume_Å3": {"HSE06": 12.4, "DD-r²SCAN": 13.5, "r²SCAN": 13.6}, "relaxation_volume_with_the_Fermi_level_at_the_conduction_band_Å3": {"HSE06": 29.3, "DD-r²SCAN": 34.1, "r²SCAN": 28.5}, "slopes_of_the_formation_energy": {"meV_per_%_of_biaxial_strain": {"(0 0 1)": {"HSE06": -67, "DD-r²SCAN": -78, "r²SCAN": -64}}, "meV_per_%_of_strain_under_uniaxial_stress": {"[1 0 0]": {"HSE06": -39, "DD-r²SCAN": -44, "r²SCAN": -20}, "[1 1 0]": {"HSE06": -24, "DD-r²SCAN": -20, "r²SCAN": -24}, "[0 1 0]": {"HSE06": -33, "DD-r²SCAN": -36, "r²SCAN": -37}}}}, {"charge": 0, "net_spin_μB": 0, "structure_in_HSE06": {"point_group_within_0.1_Å": "1", "in_words": "One N has 2 Si at 1.65 Å and 1 Cu at 1.84 Å, and lies on a site of O, which in the perfect crystal has 2 neighbours at a mean 1.61 Å. One Cu lies between the sites, with 1 N at 1.84 Å and 1 O at 1.92 Å.", "nearest_atoms_Å": ["N 0.80 -0.44 0.07", "Cu -0.80 0.44 -0.07", "Si 0.67 -1.64 -1.06", "Si 1.80 0.67 0.79", "O -2.42 1.45 -0.27"]}, "Bader_charges_and_volumes_in_HSE06": "N -2.20 e and 18.5 Å³; Cu +0.63 e and 15.0 Å³", "elastic_dipole_eV": {"HSE06": [4.6, 3.6, 2.5, 1.2, 0.7, 0.6], "DD-r²SCAN": [5.2, 3.9, 2.5, 1.4, 0.7, 0.4], "r²SCAN": [4.8, 4.0, 2.7, 1.4, 0.5, 0.5]}, "relaxation_volume_Å3": {"HSE06": 18.2, "DD-r²SCAN": 17.7, "r²SCAN": 16.5}, "slopes_of_the_formation_energy": {"meV_per_%_of_biaxial_strain": {"(0 0 1)": {"HSE06": -78, "DD-r²SCAN": -87, "r²SCAN": -81}}, "meV_per_%_of_strain_under_uniaxial_stress": {"[1 0 0]": {"HSE06": -38, "DD-r²SCAN": -39, "r²SCAN": -34}, "[1 1 0]": {"HSE06": -41, "DD-r²SCAN": -37, "r²SCAN": -38}, "[0 1 0]": {"HSE06": -34, "DD-r²SCAN": -35, "r²SCAN": -31}}}}], "levels": [{"transition": "(+2/+1)", "notes": ["In r²SCAN it lies outside the gap."], "above_the_valence_band_eV": {"HSE06": 0.66, "DD-r²SCAN": 2.48, "r²SCAN": -0.05}, "growth_of_its_distance_from_the_valence_band_meV_per_GPa": {"HSE06": 47, "DD-r²SCAN": 53, "r²SCAN": 51}, "growth_of_its_distance_from_the_conduction_band_meV_per_GPa": {"HSE06": 58, "DD-r²SCAN": 76, "r²SCAN": 42}}, {"transition": "(+1/0)", "above_the_valence_band_eV": {"HSE06": 2.91, "DD-r²SCAN": 5.02, "r²SCAN": 2.16}, "growth_of_its_distance_from_the_valence_band_meV_per_GPa": {"HSE06": 36, "DD-r²SCAN": 27, "r²SCAN": 18}, "growth_of_its_distance_from_the_conduction_band_meV_per_GPa": {"HSE06": 69, "DD-r²SCAN": 102, "r²SCAN": 75}}], "agreement_of_the_methods": "Each of the defect's volumes and slopes has 3 methods. Of the 20 that aren't close to zero, they agree on every sign, and their range is a median 15% of the largest size. They agree on the order of the charges' volumes.", "series_in_HSE06": {"hydrostatic_pressure": {"volume_change_%": [-1.5, 0.0, 1.5], "pressure_GPa": [0.52, 0.0, -0.45], "band_gap_eV": [7.754, 7.702, 7.649], "charge_+2": {"change_in_formation_energy_meV": [15, 0, -5], "the_same_at_the_conduction_band_meV": [119, 0, -111], "mean_distance_from_N_to_its_2_nearest_Si_Å": [1.768, 1.77, 1.771], "mean_distance_from_Cu_to_its_1_nearest_N_Å": [1.85, 1.852, 1.853]}, "charge_+1": {"change_in_formation_energy_meV": [37, 0, -30], "the_same_at_the_conduction_band_meV": [89, 0, -84], "mean_distance_from_Cu_to_its_1_nearest_N_Å": [1.827, 1.828, 1.83], "mean_distance_from_N_to_its_2_nearest_Si_Å": [1.676, 1.677, 1.677]}, "charge_0": {"change_in_formation_energy_meV": [55, 0, -53], "mean_distance_from_N_to_its_2_nearest_Si_Å": [1.653, 1.654, 1.655], "mean_distance_from_Cu_to_its_1_nearest_N_Å": [1.841, 1.842, 1.844]}, "(+2/+1)_above_the_valence_band_eV": [0.687, 0.665, 0.64], "(+1/0)_above_the_valence_band_eV": [2.925, 2.907, 2.884]}, "biaxial_strain_on_(0 0 1)": {"strain_%": [-2.0, -1.0, 0.0, 1.0, 2.0], "stress_GPa": [-1.82, -0.88, 0.0, 0.78, 1.53], "volume_change_per_unit_strain": 1.85, "band_gap_eV": [7.834, 7.768, 7.702, 7.633, 7.55], "rise_of_the_valence_top_beyond_its_mean_slope_meV": [-1, -1, 0, 4, 21], "charge_+2": {"change_in_formation_energy_meV": [59, 29, 0, -19, -6], "the_same_at_the_conduction_band_meV": [323, 160, 0, -158, -310], "mean_distance_from_N_to_its_2_nearest_Si_Å": [1.765, 1.767, 1.77, 1.772, 1.775], "mean_distance_from_Cu_to_its_1_nearest_N_Å": [1.847, 1.85, 1.852, 1.854, 1.855]}, "charge_+1": {"change_in_formation_energy_meV": [128, 66, 0, -60, -101], "the_same_at_the_conduction_band_meV": [260, 132, 0, -129, -253], "mean_distance_from_Cu_to_its_1_nearest_N_Å": [1.801, 1.825, 1.828, 1.832, 1.835], "mean_distance_from_N_to_its_2_nearest_Si_Å": [1.692, 1.677, 1.677, 1.677, 1.676]}, "charge_0": {"change_in_formation_energy_meV": [166, 80, 0, -76, -149], "mean_distance_from_N_to_its_2_nearest_Si_Å": [1.652, 1.653, 1.654, 1.655, 1.656], "mean_distance_from_Cu_to_its_1_nearest_N_Å": [1.839, 1.84, 1.842, 1.845, 1.846]}, "(+2/+1)_above_the_valence_band_eV": [0.734, 0.703, 0.665, 0.624, 0.569], "(+1/0)_above_the_valence_band_eV": [2.944, 2.921, 2.907, 2.891, 2.859]}, "uniaxial_stress_along_[1 0 0]_unless_another_is_named": {"strain_%": [-1.0, 0.0, 1.0], "stress_GPa": [-0.8, 0.0, 0.8], "volume_change_per_unit_strain": 0.89, "band_gap_eV": [7.733, 7.702, 7.657], "rise_of_the_valence_top_beyond_its_mean_slope_meV": [0, 0, 13], "charge_+2": {"direction": ["[1 1 0]", null, "[0 1 0]"], "change_in_formation_energy_meV": [-6, 0, -2], "the_same_at_the_conduction_band_meV": [55, 0, -92], "mean_distance_from_N_to_its_2_nearest_Si_Å": [1.767, 1.77, 1.77], "mean_distance_from_Cu_to_its_1_nearest_N_Å": [1.852, 1.852, 1.853]}, "charge_+1": {"direction": ["[1 1 0]", null, "[1 0 0]"], "change_in_formation_energy_meV": [23, 0, -24], "the_same_at_the_conduction_band_meV": [54, 0, -69], "mean_distance_from_Cu_to_its_1_nearest_N_Å": [1.829, 1.828, 1.831], "mean_distance_from_N_to_its_2_nearest_Si_Å": [1.676, 1.677, 1.675]}, "charge_0": {"direction": ["[0 1 0]", null, "[1 1 0]"], "change_in_formation_energy_meV": [35, 0, -40], "mean_distance_from_N_to_its_2_nearest_Si_Å": [1.654, 1.654, 1.655], "mean_distance_from_Cu_to_its_1_nearest_N_Å": [1.841, 1.842, 1.842]}, "(+2/+1)_above_the_valence_band_eV": [0.694, 0.665, 0.643], "(+1/0)_above_the_valence_band_eV": [2.919, 2.907, 2.891]}}, "run_times": ["HSE06 relaxation and search for lower states of the perfect supercell, in the DFT code (144 atoms): 24 s on one H200.", "HSE06 relaxation and search for lower states, in the DFT code, 3 runs (145 atoms): 26 to 38 s each on one H100.", "HSE06 relaxations and searches for lower states under strain of the perfect supercell, in the DFT code, 2 runs (144 atoms): 36 to 37 s each on one H100.", "HSE06 relaxations and searches for lower states under strain of the perfect supercell, in the DFT code, 3 runs (144 atoms): 38 to 68 s each on one H200.", "HSE06 relaxations and searches for lower states under strain, in the DFT code, 3 runs (145 atoms): 150 to 218 s each on one H100.", "DD-r²SCAN relaxation and search for lower states of the perfect supercell, in the DFT code (144 atoms): 47 s on one H200.", "DD-r²SCAN relaxation and search for lower states, in the DFT code, 3 runs (145 atoms): 57 to 68 s each on one H100.", "r²SCAN relaxation and search for lower states of the perfect supercell, in the DFT code (144 atoms): 97 s on 8 vCPUs (AMD EPYC).", "r²SCAN relaxation and search for lower states, in the DFT code, 3 runs (145 atoms): 137 to 261 s each on 8 vCPUs (AMD EPYC)."]}